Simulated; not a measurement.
{"formula": "Ba3Sr2Si2N6", "space_group": "C2/c", "property": "lattice thermal conductivity", "of": {"temperature_K": 300}, "method": {"name": "the phonons' Boltzmann equation with three-phonon, four-phonon and isotope scattering, and wave-like tunnelling between branches, on forces from r²SCAN", "program": "The DFT code, phono3py 4.13 and FourPhonon 1.3, with our own scripts for the force constants", "known_error": "In our test of r²SCAN near 300 K on 44 crystals that are bonded in three dimensions, it lay typically 13% above single crystals' measured values and 50% above polycrystals', and one in ten was off by a factor of 2."}, "notes": ["Ba and Sr are ordered here on sites with like surroundings, over which a real sample may mix them at random. The conductivity is the ordered model's. Scattering by disorder is left out, so the disordered alloy's may be several times lower, above all where it mixes unlike masses.", "The conductivity is a mean over directions, for the perfect lattice as it is at 0 K, whether or not that survives to this temperature.", "The force constants were fitted to the forces in 70 randomly displaced supercells, with Born charges found by perturbation theory with r²SCAN.", "The strongest bonds set the cubic forces' share, which says little of a loosely held atom.", "The carriers' medians are weighted by the heat that each mode carries, and that of the free path needn't be the product of the other two. These medians follow whichever modes still carry the heat, so more scattering can raise them.", "Branches are counted from the lowest at each wavevector.", "The phonons' mesh has 210 wavevectors, and a listed mode's share of the heat is that of all its equivalent wavevectors together. The modes nearest Γ also stand for the longer waves that the mesh misses, so their shares, and those of the lowest frequencies, depend on the mesh.", "Tunnelling between branches is in the conductivity, and is left out of the shares of the heat and of the medians.", "An element's sites are numbered in the order in which the structure lists them.", "Wavevectors q are in the reciprocal axes of the conventional cell.", "The remaining notes are on the crystal's structure and ground state.", "The gap in r²SCAN is typically 20 to 30% too narrow, by our tests."], "values": {"conductivity_W_per_m_K": 2.1, "conductivity_by_axis_W_per_m_K": {"a": 2.5, "b": 1.9, "c": 1.9}, "principal_conductivities_W_per_m_K": [1.8, 1.9, 2.5], "isotopically_pure_conductivity_W_per_m_K": 2.1, "conductivity_in_100_nm_grains_W_per_m_K": 1.6, "conductivity_by_axis_within_one_100_nm_grain_W_per_m_K": {"a": 1.9, "b": 1.5, "c": 1.5}, "frequency_below_which_heat_is_carried_in_100_nm_grains_cm-1": {"50%": 58, "90%": 255}, "percent_of_heat_by_the_lowest_three_branches_in_100_nm_grains": 43, "lattice_thermal_diffusivity_mm2_per_s": 1.2, "isochoric_heat_capacity_MJ_per_m3_K": 1.78, "heat_carriers": {"median_free_path_nm": 20, "median_speed_km_per_s": 2.1, "median_lifetime_ps": 9.2, "percent_of_heat_capacity_that_carries_half_the_heat": 0.85}, "frequency_below_which_heat_is_carried_cm-1": {"50%": 45, "90%": 184}, "percent_of_heat_by_frequency_cm-1": {"0 to 50": 55, "50 to 100": 24, "100 to 150": 9, "150 to 200": 2, "200 to 250": 2, "250 to 300": 1, "300 to 350": 1, "350 to 400": 1, "over 400": 4}, "percent_of_heat_by_branch": {"1": 20, "2": 21, "3": 14, "4": 5, "5": 5, "6": 3, "7 to 78": 33}, "modes_that_carry_the_most_heat": [{"branch": 3, "at": "q = (1/5, 0, 0)", "equivalent_wavevectors": 2, "frequency_cm-1": 35, "speed_km_per_s": 5.2, "lifetime_ps": 25, "percent_of_heat": 4.8}, {"branch": 3, "at": "q = (0, 1/7, 0)", "equivalent_wavevectors": 2, "frequency_cm-1": 30, "speed_km_per_s": 4.2, "lifetime_ps": 25, "percent_of_heat": 3.4}, {"branch": 1, "at": "q = (0, 1/7, 0)", "equivalent_wavevectors": 2, "frequency_cm-1": 16, "speed_km_per_s": 2.2, "lifetime_ps": 75, "percent_of_heat": 2.8}, {"branch": 2, "at": "q = (0, 1/7, 0)", "equivalent_wavevectors": 2, "frequency_cm-1": 20, "speed_km_per_s": 2.9, "lifetime_ps": 41, "percent_of_heat": 2.6}, {"branch": 1, "at": "q = (1/5, 0, 0)", "equivalent_wavevectors": 2, "frequency_cm-1": 16, "speed_km_per_s": 2.4, "lifetime_ps": 63, "percent_of_heat": 2.6}, {"branch": 3, "at": "q = (1/5, 1/7, 0)", "equivalent_wavevectors": 4, "frequency_cm-1": 44, "speed_km_per_s": 3.8, "lifetime_ps": 12, "percent_of_heat": 2.4}, {"branch": 2, "at": "q = (0, 0, 1/3)", "equivalent_wavevectors": 2, "frequency_cm-1": 23, "speed_km_per_s": 2.5, "lifetime_ps": 31, "percent_of_heat": 2.0}, {"branch": 4, "at": "q = (1/5, 0, −1/3)", "equivalent_wavevectors": 2, "frequency_cm-1": 49, "speed_km_per_s": 4.4, "lifetime_ps": 11, "percent_of_heat": 1.9}], "heat_capacity_weighted_anharmonic_linewidth_percent_of_frequency": 1.8, "cubic_forces_at_classical_thermal_displacements_percent_of_harmonic": 15, "four_phonon_percent_of_heat_carrying_phonons_scattering": 8, "tunnelling_percent_of_conductivity": 12}, "structure": {"cell": {"a": 10.289, "b": 6.895, "c": 13.564, "beta": 100.5}, "sites": [["Ba", "4e", 0, 0.1032, 0.25], ["Ba", "8f", 0.0576, 0.2336, 0.9918], ["Sr", "8f", 0.1548, 0.4377, 0.7128], ["Si", "8f", 0.2235, 0.3561, 0.4241], ["N", "8f", 0.0683, 0.4482, 0.3744], ["N", "8f", 0.1601, 0.0841, 0.6509], ["N", "8f", 0.2168, 0.0943, 0.4447]], "relaxed_in": "r²SCAN", "starting_structure": "a guess, made by putting other elements into another crystal's structure, and relaxing or resizing it with learned potentials"}, "ground_state": {"method": "r²SCAN", "program": "dft", "energy_above_hull_meV_per_atom": 0, "magnetic_order": "none"}, "notes_on_the_results": {"notes": ["The direction of the lowest principal value lies 9° from the normal to a and b.", "The conductivity would be 8% higher without four-phonon scattering, and 1% lower in the relaxation-time approximation.", "Our own correction for the longest sound waves, which phono3py's mesh samples poorly, gives 14% of the conductivity.", "The grains' walls are taken to scatter every phonon. The conductivity in grains includes 0.25 W/(m K) of tunnelling, which was calculated again with the walls' scattering added to the modes' widths. The values by axis within one grain include tunnelling.", "Tunnelling isn't calculated again for the mean values without four-phonon scattering and with one isotope of each element, but is held at 0.25 W/(m K).", "By the fitted force constants, the lowest optical mode at Γ is 49 cm⁻¹, moving the atoms mostly along a, with 94% of its kinetic energy on Ba (93% on Ba2); and the lowest mode of the waves that double the cell, at q = (0, 0, 1/2), is 30 cm⁻¹, with 64% of its kinetic energy on Ba (50% on Ba2 and 14% on Ba1) and 23% on Sr. Under 40 cm⁻¹ the fit can be off by tens of cm⁻¹, and can hide a weak instability. A mode can be low because its atoms are heavy, so these shares needn't show which atom is held most loosely.", "A separate calculation of its harmonic spectrum, by frozen waves, found no imaginary mode at its own wavevectors."]}, "run_times": {"this_property": ["Drawing of randomly displaced supercells: 3 s on 4 vCPUs (AMD EPYC).", "r²SCAN single point, 74 runs: from 10 s (78 atoms, 2×2×2 k-mesh) to 78 s (130 atoms, 6 k-points) on 16 vCPUs, summing to 35 min.", "r²SCAN DFPT permittivity and Born charges with their ground state (26 atoms, 32 k-points, further k-points of its own for the field's response): 42 s on 16 vCPUs (Intel Xeon).", "phono3py and FourPhonon, phonon Boltzmann transport with three-phonon scattering and randomly sampled four-phonon processes, after a fit of force constants to given forces (26 atoms, 210 three-phonon q-points): 6.6 min on 16 vCPUs (AMD EPYC).", "Together these used 11 vCPU-hours."]}}